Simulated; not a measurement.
{"formula": "Ba2WN3", "space_group": "P-1", "property": "phonon spectrum", "method": {"name": "harmonic phonons by finite displacements in r²SCAN", "program": "The DFT code for the forces and phonopy 4.13 for the interpolation, with our own scripts for the force constants and sums", "known_error": "In our tests of r²SCAN on insulators without moments, the highest optical frequency at Γ, without any longitudinal shift, was typically 1.3% from the measured one (91 crystals) and the entropy at 298 K 1.2% (62), with nine in ten within about 6 and 4%, but one soft polar mode was 30% too low."}, "notes": ["The force constants are from frozen waves at 8 distinct wavevectors, on a superlattice that is at least 12 Å across.", "The LO–TO splitting is from Born charges and ε∞ found by perturbation theory with r²SCAN.", "The optical frequencies at Γ are without the shift of the longitudinal modes.", "The sums over the modes are given whether or not the crystal survives to each temperature, and leave out anharmonicity and thermal expansion.", "An instability between the calculated wavevectors could be missed, as could a weak one to a uniform strain.", "The Debye temperature is that of a Debye spectrum with the same mean frequency, and can lie far from the usual one, which rests on the sound waves.", "The dispersion's lines are in the reciprocal axes of the conventional cell, and run from Γ up to the wave that doubles the primitive cell. A point with * is interpolated, which is least sure for the lowest branches, and can make a real mode imaginary. At ζ = 0 the longitudinal modes have their shift for that direction.", "Wavevectors q are in the reciprocal axes of the conventional cell.", "The values leave out spin–orbit coupling."], "values": {"has_imaginary_modes": false, "highest_frequency_cm-1": 887, "optical_frequencies_at_gamma_cm-1": [67, 73, 75, 84, 88, 100, 101, 112, 116, 117, 122, 125, 127, 140, 162, 185, 199, 238, 243, 265, 292, 320, 344, 364, 379, 384, 519, 663, 683, 745, 750, 844, 876], "highest_longitudinal_frequency_at_gamma_cm-1": 882, "frequencies_at_zone_boundary_cm-1": {"q = (1/2, 0, 1/2)": [44, 51, 65, 71, 71, 77, 80, 86, 98, 98, 103, 113, 121, 128, 130, 135, 137, 158, 189, 210, 242, 258, 263, 278, 336, 344, 362, 372, 396, 519, 656, 698, 749, 782, 851, 879], "q = (0, 0, 1/2)": [45, 49, 49, 56, 75, 79, 86, 96, 102, 109, 111, 114, 116, 122, 123, 125, 126, 179, 196, 201, 221, 250, 264, 287, 316, 348, 373, 376, 378, 519, 667, 684, 744, 767, 869, 882], "q = (0, 1/2, 0)": [47, 51, 55, 63, 80, 80, 91, 97, 100, 105, 108, 114, 116, 123, 127, 130, 133, 157, 183, 200, 236, 244, 244, 294, 330, 352, 363, 365, 393, 519, 667, 684, 763, 801, 851, 881], "q = (1/2, 1/2, 0)": [47, 55, 59, 65, 65, 83, 84, 92, 96, 100, 104, 117, 118, 127, 136, 139, 145, 185, 189, 190, 226, 262, 262, 284, 333, 351, 367, 376, 379, 520, 656, 701, 751, 760, 856, 875], "q = (1/2, 1/2, 1/2)": [49, 50, 63, 66, 67, 78, 79, 84, 98, 100, 106, 106, 119, 123, 127, 141, 142, 165, 188, 206, 246, 250, 265, 295, 329, 349, 360, 377, 391, 519, 656, 702, 747, 750, 850, 880], "q = (1/2, 0, 0)": [51, 54, 59, 65, 73, 75, 82, 86, 98, 100, 102, 118, 120, 125, 127, 136, 139, 168, 188, 213, 236, 250, 268, 281, 338, 352, 355, 367, 404, 519, 653, 697, 756, 777, 851, 874], "q = (0, 1/2, 1/2)": [55, 61, 65, 69, 76, 78, 79, 86, 93, 95, 107, 113, 117, 122, 127, 129, 131, 169, 179, 188, 240, 247, 265, 279, 326, 355, 356, 373, 376, 519, 671, 685, 758, 786, 849, 883]}, "dispersion_cm-1": {"(ζ, 0, 0)": {"ζ = 0": [0, 0, 0, 67, 74, 75, 84, 95, 101, 101, 112, 116, 119, 125, 125, 140, 161, 162, 185, 204, 239, 251, 265, 292, 320, 349, 364, 384, 385, 519, 663, 690, 745, 773, 853, 876], "ζ = 1/4*": [27, 35, 57, 69, 74, 76, 82, 90, 92, 101, 104, 109, 120, 126, 133, 138, 149, 169, 185, 212, 234, 254, 262, 288, 326, 350, 362, 375, 396, 519, 657, 694, 751, 775, 852, 875], "ζ = 1/2": [51, 54, 59, 65, 73, 75, 82, 86, 98, 100, 102, 118, 120, 125, 127, 136, 139, 168, 188, 213, 236, 250, 268, 281, 338, 352, 355, 367, 404, 519, 653, 697, 756, 777, 851, 874]}, "(0, ζ, 0)": {"ζ = 0": [0, 0, 0, 67, 73, 75, 84, 88, 101, 101, 112, 116, 121, 125, 127, 140, 162, 162, 185, 204, 238, 244, 265, 292, 324, 346, 364, 384, 385, 519, 663, 684, 745, 832, 844, 876], "ζ = 1/4*": [27, 29, 62, 66, 72, 78, 82, 90, 101, 101, 105, 114, 120, 123, 125, 138, 154, 159, 184, 203, 237, 241, 255, 293, 328, 348, 364, 376, 388, 519, 665, 684, 751, 818, 847, 879], "ζ = 1/2": [47, 51, 55, 63, 80, 80, 91, 97, 100, 105, 108, 114, 116, 123, 127, 130, 133, 157, 183, 200, 236, 244, 244, 294, 330, 352, 363, 365, 393, 519, 667, 684, 763, 801, 851, 881]}, "(0, 0, ζ)": {"ζ = 0": [0, 0, 0, 67, 75, 77, 84, 88, 101, 110, 112, 116, 118, 122, 125, 140, 156, 162, 185, 199, 239, 244, 265, 292, 325, 359, 364, 381, 384, 519, 663, 683, 745, 754, 876, 882], "ζ = 1/4*": [24, 27, 56, 61, 71, 76, 84, 88, 102, 106, 113, 115, 120, 122, 124, 133, 141, 164, 195, 207, 227, 251, 260, 291, 320, 354, 367, 378, 382, 519, 665, 683, 744, 761, 872, 882], "ζ = 1/2": [45, 49, 49, 56, 75, 79, 86, 96, 102, 109, 111, 114, 116, 122, 123, 125, 126, 179, 196, 201, 221, 250, 264, 287, 316, 348, 373, 376, 378, 519, 667, 684, 744, 767, 869, 882]}}, "density_of_states": {"bin_width_cm-1": 50, "percent_of_modes": [4, 22, 21, 7, 6, 7, 5, 9, 0, 0, 3, 0, 0, 5, 2, 4, 1, 5]}, "mean_frequency_cm-1": 281, "mean_frequency_by_element_cm-1": {"Ba": 95, "W": 180, "N": 439}, "debye_temperature_of_the_mean_frequency_K": 540, "widest_gap_cm-1": 133, "branch_groups": [{"branches": 24, "range_cm-1": [0, 295], "kinetic_energy_percent": {"Ba": 50, "N": 28, "W": 22}}, {"branches": 5, "range_cm-1": [315, 404], "kinetic_energy_percent": {"N": 93}}, {"branches": 1, "range_cm-1": [519, 520], "kinetic_energy_percent": {"N": 94}}, {"branches": 1, "range_cm-1": [653, 671], "kinetic_energy_percent": {"N": 95}}, {"branches": 1, "range_cm-1": [683, 705], "kinetic_energy_percent": {"N": 91}}, {"branches": 2, "range_cm-1": [744, 830], "kinetic_energy_percent": {"N": 91}}, {"branches": 2, "range_cm-1": [843, 887], "kinetic_energy_percent": {"N": 97}}], "zero_point_energy_meV_per_atom": 52.3, "vibrational_free_energy_meV_per_atom": {"50 K": 52, "100 K": 48, "200 K": 31, "298 K": 5, "600 K": -114, "1000 K": -327}, "vibrational_entropy_J_per_K_mol_atoms": {"50 K": 4.0, "100 K": 10.9, "200 K": 21.6, "298 K": 29.3, "600 K": 44.8, "1000 K": 57.1}, "isochoric_heat_capacity_J_per_K_mol_atoms": {"50 K": 7.1, "100 K": 12.8, "200 K": 18.0, "298 K": 20.6, "600 K": 23.5, "1000 K": 24.4}, "isochoric_specific_heat_at_298_K_J_per_g_K": 0.246, "mean_on_site_force_constant_N_per_m": {"Ba": 83, "W": 668, "N": 209}, "rms_displacement_along_one_axis_at_298_K_Å": {"Ba": 0.098, "W": 0.074, "N": 0.108}, "rms_displacement_along_one_axis_at_0_K_Å": {"Ba": 0.039, "W": 0.029, "N": 0.064}, "rms_displacement_by_axis_at_298_K_Å": {"Ba": {"a": 0.105, "b": 0.093, "c": 0.098}, "W": {"a": 0.076, "b": 0.074, "c": 0.073}, "N": {"a": 0.119, "b": 0.109, "c": 0.105}}}, "structure": {"cell": {"a": 6.198, "b": 6.434, "c": 7.248, "alpha": 72.55, "beta": 68, "gamma": 63.55}, "sites": [["Ba", "2i", 0.0787, 0.192, 0.1799], ["Ba", "2i", 0.3423, 0.57, 0.292], ["W", "2i", 0.3552, 0.0601, 0.6888], ["N", "2i", 0.1132, 0.3509, 0.75], ["N", "2i", 0.3178, 0.915, 0.496], ["N", "2i", 0.4099, 0.8373, 0.9103]], "relaxed_in": "r²SCAN", "starting_structure": "a guess, made by putting other elements into a known structure and scaling its cell"}, "ground_state": {"method": "r²SCAN", "program": "dft", "energy_above_hull_meV_per_atom": 1, "magnetic_order": "none"}, "notes_on_the_results": {"notes": ["The zone's boundary is listed only where a wave doubles the cell. The softest mode there has 84% of its kinetic energy on Ba and 11% on N.", "The remaining notes are on the crystal's structure and ground state.", "At its size, the gap in r²SCAN is typically 20 to 40% too narrow, by our tests, and can be under half the real one."]}, "run_times": {"this_property": ["r²SCAN single point, 163 runs: from 18 s (12 atoms, 320 k-points) to 67 s (24 atoms, 160 k-points) on 16 vCPUs (AMD EPYC), summing to 1.8 h.", "r²SCAN DFPT permittivity and Born charges with their ground state (12 atoms, 100 k-points, further k-points of its own for the field's response): 32 s on 16 vCPUs (AMD EPYC).", "phonopy, phonon spectrum and thermal properties from given force constants (12 atoms): 4 s on 4 vCPUs (AMD EPYC).", "phonopy, phonon density of states from given force constants (12 atoms): 3 s on 4 vCPUs (AMD EPYC).", "phonopy, phonon dispersion from given force constants (12 atoms): 1 s on 4 vCPUs (AMD EPYC).", "Together these used 29 vCPU-hours."]}}